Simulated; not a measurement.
{"formula": "Y4MgSn4", "space_group": "Pnma", "property": "orbital make-up of the electronic states", "method": {"name": "r²SCAN, with Löwdin's projections of the states", "program": "our DFT code", "known_error": "In our tests on 61 crystals, our DFT code and VASP agreed within 0.05 eV on a centre and 1 point on a share nine times in ten, but another choice of orbitals often changes a share by 10 to 60% of itself, and typically moves a centre by 0.1 eV, or by 0.3 for an early metal's d and 0.7 for a metal's p."}, "notes": ["Our DFT code projects the states on free atoms' orbitals, made orthogonal by Löwdin's method, and our own script averages over energy, so counts and shares are approximate.", "A shell's centre is the mean energy of the middle 80% of its filled states, over all its element's atoms, and its marks are the means around their 10% and 90% points. Its count includes its share of the bonds, so a formally empty shell has one too.", "Energies are from the Fermi level, and states are counted down to −17 eV. A shell may have gaps between its marks, so its centre is a mean and needn't be a level. Weight in a distant band can pull a mark far out, and the centre too.", "Densities of states are of both spins, and are converged to about 5%, except beside narrow peaks and in dips. Those at the Fermi level are averaged over about 0.1 eV, so beside a steep edge they take in its tail.", "The rest of the states lies in shells that aren't named, such as most elements' outer s, or in no orbital, as between the atoms. Most metals' empty p shells aren't projected on, so their neighbours' counts and shares take in part of that weight.", "The d shell of Y is wide enough to take in part of the neighbours' states, so its weight in the filled states and at the Fermi level can be too high.", "These states are calculated without spin–orbit coupling, which would split Sn 5p."], "structure": {"cell": {"a": 7.622, "b": 15.481, "c": 8.194}, "sites": [["Y", "8d", 0.0008, 0.0918, 0.1833], ["Y", "8d", 0.1637, 0.6278, 0.3297], ["Mg", "4c", 0.1635, 0.25, 0.4912], ["Sn", "4c", 0.0244, 0.25, 0.9065], ["Sn", "4c", 0.3023, 0.25, 0.1508], ["Sn", "8d", 0.182, 0.0378, 0.5371]], "relaxed_in": "r²SCAN", "starting_structure": "a guess, made by putting other elements into another crystal's structure, and relaxing or resizing it with learned potentials"}, "values": {"filled_shells": {"Y 4d": {"electrons_per_atom": 2.1, "centre_eV": -2.12, "lower_mark_eV": -6.4, "upper_mark_eV": -0.3}, "Sn 5s": {"electrons_per_atom": 1.4, "centre_eV": -7.75, "lower_mark_eV": -9.1, "upper_mark_eV": -5.1}, "Sn 5p": {"electrons_per_atom": 3.2, "centre_eV": -2.44, "lower_mark_eV": -4.8, "upper_mark_eV": -1.1}}, "states_at_the_fermi_level_per_eV_per_atom": 0.5, "mean_states_per_eV_per_atom_in_ranges_from_the_fermi_level": {"−1.5 to 0 eV": 0.48, "−0.3 to 0 eV": 0.46, "0 to 0.3 eV": 0.52, "0 to 1.5 eV": 0.59}, "shares_at_the_fermi_level_percent": {"Y 4d": 71, "Sn 5p": 21, "Sn 5s": 1, "the rest": 7}, "states_at_the_fermi_level_per_eV_per_atom_of_its_element": {"Y 4d": 0.81, "Sn 5s": 0.015, "Sn 5p": 0.24}}, "ground_state": {"method": "r²SCAN", "program": "our DFT code", "energy_above_hull_meV_per_atom": 0, "magnetic_order": "none"}, "notes_on_the_results": {"notes": ["Within 1.5 eV of the Fermi level the density of states, per eV and atom and averaged over about 0.1 eV, is highest (0.95) at −1.40 eV. Within 1.5 eV of the Fermi level it is lowest (0.15) at −0.65 eV."]}, "run_times": {"this_property": ["Our DFT code, r²SCAN single point with density of states (36 atoms, 75 k-points, 360-point k-mesh for the density of states): 3.8 min on 16 vCPUs (Intel Xeon)."]}}